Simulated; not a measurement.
{"series": "Single impacts of Ar at 50 eV on bare Si(100), with buckled dimers (p(2×2)), after adding 13.5 F per nm², at 55° from the normal", "what_changes": "the aim, and with it the azimuth", "about": "These values are gathered from the members' own records, and the series may have further members that aren't given here. A pair of members is compared in the methods that have both. The methods disagree on it if two put it in opposite orders, each by more than any stated margin, and it's otherwise too close to tell if one is within that margin. Signs are counted likewise. A percentage is null where the mean size is within the margin. Agreement between methods doesn't show that they're right.", "quantities": [{"quantity": "the share of its energy that the projectile takes away, in %", "methods_and_checks": ["Each value is from one trajectory of a neutral atom into a slab at rest, by Born–Oppenheimer dynamics in VASP in the functional that is named. It hasn't been checked against measurements. The periodic cells are small, which can change what leaves and the damage. Such cells were tested against much larger ones with Ar, on a learned potential. Where either cell lost an atom off its top, both lost as many in about 70%. The counts of broken bonds differed by 28% of their mean. Bonds are judged by distance."], "members": [{"member": "point 1 of an evenly scattered sequence", "note": "In r²SCAN: The Ar is reflected, and keeps 9.33 eV (18.7% of its energy). Nothing else leaves within 538 fs. Once relaxed, atoms of the slab that have moved by over 1 Å: 3 Si and 11 F (the deepest began 1.0 Å beneath the host's top), of which 2 took a like atom's place (2 with no change of bonds, as when a group turns). The furthest move is 10.49 Å. Bonds between its remaining atoms that are broken: 3 Si–Si and 2 Si–F. New ones: 3 Si–Si and 1 Si–F (1.60 to 2.68 Å). Still in the cell, but no longer within a bond's length of the slab: F. Its own record lists a doubt.", "r²SCAN": 18.7}, {"member": "point 2 of an evenly scattered sequence", "note": "In r²SCAN: The Ar is reflected, and keeps 2.75 eV (5.5% of its energy). Knocked clear, but skimming along the surface, with its fate open: F. Once relaxed, atoms of the slab that have moved by over 1 Å: 3 Si and 4 F (the deepest began 2.1 Å beneath the host's top), of which 2 took a like atom's place (1 with no change of bonds, as when a group turns). The furthest move is 4.06 Å. Bonds between its remaining atoms that are broken: 6 Si–Si and 1 Si–F. New ones: 10 Si–Si and 1 Si–F (1.59 to 2.46 Å). Its own record lists a doubt.", "r²SCAN": 5.5}]}, {"quantity": "the projectile's greatest depth beneath the host's highest atom, in Å", "methods_and_checks": ["Each value is from one trajectory of a neutral atom into a slab at rest, by Born–Oppenheimer dynamics in VASP in the functional that is named. It hasn't been checked against measurements."], "members": [{"member": "point 1 of an evenly scattered sequence", "note": "Its own record lists a doubt.", "r²SCAN": -1.31}, {"member": "point 2 of an evenly scattered sequence", "note": "Its own record lists a doubt.", "r²SCAN": -0.09}]}, {"quantity": "the greatest kinetic energy of any of the slab's atoms, in eV", "methods_and_checks": ["Each value is from one trajectory of a neutral atom into a slab at rest, by Born–Oppenheimer dynamics in VASP in the functional that is named. It hasn't been checked against measurements."], "members": [{"member": "point 1 of an evenly scattered sequence", "note": "Its own record lists a doubt.", "r²SCAN": 21.67}, {"member": "point 2 of an evenly scattered sequence", "note": "Its own record lists a doubt.", "r²SCAN": 10.98}]}, {"quantity": "the potential energy at the step with the greatest force on the projectile, in eV", "methods_and_checks": ["Single points in VASP on structures from one r²SCAN trajectory for each member, counted from the slab at rest and the projectile far away. All the methods share those structures, and what an impact leaves is partly chance, so their agreement doesn't make a jump between members a trend. No such energy has been checked against a measurement."], "members": [{"member": "point 1 of an evenly scattered sequence", "note": "Its own record lists a doubt.", "r²SCAN": 13.38, "r²SCAN+rVV10": 13.24, "PBEsol": 12.7, "RPBE": 13.78}, {"member": "point 2 of an evenly scattered sequence", "note": "Its own record lists a doubt.", "r²SCAN": 22.41, "r²SCAN+rVV10": 22.19, "PBEsol": 20.92, "RPBE": 22.72}], "agreement": {"margin": 0.2, "all methods": {"on_each_member's_sign": {"agree": 2, "disagree": 0}, "on_each_pair's_order": {"agree": 1, "disagree": 0}}, "r²SCAN+rVV10 against r²SCAN": {"on_each_member's_sign": {"agree": 2, "disagree": 0}, "on_each_pair's_order": {"agree": 1, "disagree": 0}, "mean_difference": -0.18, "mean_absolute_difference_as_percent_of_the_mean_size": 1.0, "mean_absolute_difference_in_changes_between_members_as_percent_of_their_mean_size": 0.9}, "PBEsol against r²SCAN": {"on_each_member's_sign": {"agree": 2, "disagree": 0}, "on_each_pair's_order": {"agree": 1, "disagree": 0}, "mean_difference": -1.08, "mean_absolute_difference_as_percent_of_the_mean_size": 6.1, "mean_absolute_difference_in_changes_between_members_as_percent_of_their_mean_size": 9.0}, "RPBE against r²SCAN": {"on_each_member's_sign": {"agree": 2, "disagree": 0}, "on_each_pair's_order": {"agree": 1, "disagree": 0}, "mean_difference": 0.355, "mean_absolute_difference_as_percent_of_the_mean_size": 2.0, "mean_absolute_difference_in_changes_between_members_as_percent_of_their_mean_size": 1.0}}}]}